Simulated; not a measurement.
{"formula": "Al4SnS7", "space_group": "Pc", "property": "phonon spectrum", "method": {"name": "harmonic phonons by finite displacements in r²SCAN", "program": "The DFT code for the forces and phonopy 4.13 for the interpolation, with our own scripts for the force constants and sums", "known_error": "In our tests of r²SCAN on insulators without moments, the highest optical frequency at Γ, without any longitudinal shift, was typically 1.3% from the measured one (91 crystals) and the entropy at 298 K 1.2% (62), with nine in ten within about 6 and 4%, but one soft polar mode was 30% too low."}, "notes": ["The force constants are from frozen waves at 8 distinct wavevectors, on a superlattice that is at least 12 Å across.", "The LO–TO splitting is from Born charges and ε∞ found by perturbation theory with r²SCAN.", "The optical frequencies at Γ are without the shift of the longitudinal modes.", "The sums over the modes are given whether or not the crystal survives to each temperature, and leave out anharmonicity and thermal expansion.", "An instability between the calculated wavevectors could be missed, as could a weak one to a uniform strain.", "The Debye temperature is that of a Debye spectrum with the same mean frequency, and can lie far from the usual one, which rests on the sound waves.", "The dispersion's lines are in the reciprocal axes of the conventional cell, and run from Γ up to the wave that doubles the primitive cell. A point with * is interpolated, which is least sure for the lowest branches, and can make a real mode imaginary. At ζ = 0 the longitudinal modes have their shift for that direction.", "Wavevectors q are in the reciprocal axes of the conventional cell.", "The values leave out spin–orbit coupling.", "The remaining notes are on the crystal's structure and ground state.", "The gap in r²SCAN is typically 20 to 30% too narrow, by our tests."], "values": {"has_imaginary_modes": false, "highest_frequency_cm-1": 527, "optical_frequencies_at_gamma_cm-1": [44, 44, 55, 56, 60, 62, 88, 90, 93, 99, 114, 121, 124, 132, 134, 135, 136, 143, 145, 156, 160, 166, 174, 177, 182, 190, 192, 193, 195, 207, 209, 223, 227, 232, 233, 275, 275, 289, 298, 316, 332, 340, 344, 356, 358, 382, 388, 391, 399, 401, 411, 416, 416, 422, 422, 429, 432, 438, 441, 445, 451, 463, 467, 475, 478, 491, 501, 502, 520], "highest_longitudinal_frequency_at_gamma_cm-1": 527, "frequencies_at_zone_boundary_cm-1": {"q = (0, 0, 1/2)": [29, 29, 33, 33, 55, 55, 62, 62, 77, 77, 95, 95, 105, 105, 122, 122, 132, 132, 137, 137, 147, 147, 160, 160, 166, 166, 184, 184, 190, 190, 193, 193, 207, 207, 224, 224, 233, 233, 276, 276, 295, 295, 328, 328, 342, 342, 354, 354, 389, 389, 400, 400, 406, 406, 416, 416, 422, 422, 432, 432, 440, 440, 453, 453, 464, 464, 477, 477, 499, 499, 523, 523], "q = (0, 1/2, 0)": [36, 44, 44, 48, 55, 65, 68, 71, 84, 96, 108, 110, 114, 117, 120, 123, 127, 127, 130, 132, 145, 146, 157, 157, 168, 170, 174, 175, 178, 185, 191, 196, 197, 200, 222, 225, 233, 237, 271, 272, 296, 298, 313, 326, 344, 347, 348, 352, 384, 390, 392, 392, 404, 408, 416, 420, 422, 423, 432, 442, 446, 448, 455, 458, 463, 466, 487, 493, 499, 509, 512, 514], "q = (1/2, 0, 0)": [37, 44, 54, 57, 66, 66, 68, 74, 76, 90, 94, 104, 113, 122, 123, 127, 127, 131, 137, 141, 146, 156, 157, 166, 166, 171, 180, 186, 189, 192, 195, 200, 214, 214, 226, 231, 250, 251, 259, 267, 285, 296, 306, 314, 326, 342, 348, 354, 380, 388, 390, 396, 408, 410, 417, 422, 424, 426, 430, 436, 443, 448, 455, 459, 471, 472, 472, 483, 494, 499, 513, 515], "q = (1/2, 1/2, 0)": [42, 43, 50, 58, 68, 69, 77, 80, 96, 102, 107, 107, 111, 114, 122, 125, 127, 128, 140, 145, 153, 157, 167, 168, 169, 174, 177, 184, 187, 191, 192, 197, 204, 207, 223, 224, 250, 251, 257, 258, 296, 297, 310, 316, 323, 324, 338, 343, 382, 384, 396, 397, 401, 404, 418, 420, 422, 435, 437, 437, 451, 455, 460, 464, 469, 474, 482, 483, 497, 499, 510, 511], "q = (0, 1/2, 1/2)": [42, 42, 43, 43, 60, 60, 67, 67, 92, 92, 108, 108, 113, 113, 122, 122, 124, 124, 134, 134, 143, 143, 157, 157, 171, 171, 176, 176, 183, 183, 194, 194, 200, 200, 224, 224, 232, 232, 271, 271, 296, 296, 318, 318, 345, 345, 352, 352, 387, 387, 392, 392, 405, 405, 417, 417, 423, 423, 440, 440, 444, 444, 455, 455, 466, 466, 487, 487, 505, 505, 515, 515], "q = (1/2, 0, 1/2)": [43, 43, 55, 55, 63, 63, 74, 74, 89, 89, 98, 98, 117, 117, 122, 122, 128, 128, 139, 139, 154, 154, 162, 162, 168, 168, 183, 183, 187, 187, 197, 197, 214, 214, 228, 228, 250, 250, 262, 262, 292, 292, 311, 311, 333, 333, 350, 350, 386, 386, 393, 393, 409, 409, 420, 420, 423, 423, 434, 434, 445, 445, 457, 457, 470, 470, 483, 483, 498, 498, 510, 510], "q = (1/2, 1/2, 1/2)": [43, 43, 53, 53, 68, 68, 80, 80, 95, 95, 102, 102, 114, 114, 122, 122, 127, 127, 144, 144, 157, 157, 167, 167, 172, 172, 181, 181, 190, 190, 195, 195, 208, 208, 222, 222, 251, 251, 256, 256, 297, 297, 311, 311, 324, 324, 342, 342, 383, 383, 396, 396, 403, 403, 418, 418, 427, 427, 438, 438, 453, 453, 462, 462, 471, 471, 486, 486, 495, 495, 511, 511]}, "dispersion_cm-1": {"(ζ, 0, 0)": {"ζ = 0": [0, 0, 0, 44, 46, 55, 57, 62, 72, 88, 91, 93, 99, 114, 121, 124, 132, 134, 135, 136, 144, 145, 156, 160, 166, 175, 177, 182, 191, 191, 193, 195, 208, 209, 227, 228, 232, 240, 275, 276, 289, 299, 316, 332, 340, 344, 356, 358, 382, 388, 391, 399, 406, 411, 416, 417, 422, 424, 432, 438, 438, 444, 451, 457, 467, 473, 478, 481, 495, 501, 517, 520], "ζ = 1/4*": [25, 26, 49, 54, 57, 61, 62, 66, 73, 89, 94, 105, 109, 114, 114, 126, 128, 132, 138, 140, 148, 150, 158, 164, 168, 173, 176, 181, 185, 188, 196, 196, 213, 213, 227, 232, 235, 245, 270, 272, 287, 297, 311, 323, 332, 343, 353, 357, 381, 388, 391, 400, 407, 408, 416, 419, 424, 425, 433, 435, 443, 445, 454, 459, 468, 471, 476, 482, 494, 500, 516, 516], "ζ = 1/2": [37, 44, 54, 57, 66, 66, 68, 74, 76, 90, 94, 104, 113, 122, 123, 127, 127, 131, 137, 141, 146, 156, 157, 166, 166, 171, 180, 186, 189, 192, 195, 200, 214, 214, 226, 231, 250, 251, 259, 267, 285, 296, 306, 314, 326, 342, 348, 354, 380, 388, 390, 396, 408, 410, 417, 422, 424, 426, 430, 436, 443, 448, 455, 459, 471, 472, 472, 483, 494, 499, 513, 515]}, "(0, ζ, 0)": {"ζ = 0": [0, 0, 0, 44, 44, 55, 56, 60, 62, 88, 90, 93, 99, 114, 121, 124, 132, 134, 135, 136, 143, 145, 156, 160, 166, 175, 177, 183, 190, 192, 193, 195, 207, 211, 223, 227, 233, 234, 275, 277, 289, 299, 316, 332, 340, 344, 356, 358, 382, 391, 399, 401, 401, 411, 417, 417, 422, 424, 429, 432, 438, 441, 445, 458, 463, 467, 475, 491, 495, 502, 519, 524], "ζ = 1/4*": [27, 32, 45, 50, 53, 59, 60, 63, 75, 98, 100, 103, 106, 112, 119, 125, 128, 132, 133, 135, 140, 145, 156, 160, 165, 172, 177, 178, 182, 186, 188, 193, 202, 210, 224, 226, 233, 235, 272, 275, 293, 298, 315, 338, 340, 344, 348, 352, 383, 391, 396, 397, 403, 409, 415, 418, 422, 424, 432, 440, 442, 444, 449, 457, 463, 466, 482, 492, 497, 505, 514, 520], "ζ = 1/2": [36, 44, 44, 48, 55, 65, 68, 71, 84, 96, 108, 110, 114, 117, 120, 123, 127, 127, 130, 132, 145, 146, 157, 157, 168, 170, 174, 175, 178, 185, 191, 196, 197, 200, 222, 225, 233, 237, 271, 272, 296, 298, 313, 326, 344, 347, 348, 352, 384, 390, 392, 392, 404, 408, 416, 420, 422, 423, 432, 442, 446, 448, 455, 458, 463, 466, 487, 493, 499, 509, 512, 514]}, "(0, 0, ζ)": {"ζ = 0": [0, 0, 0, 44, 54, 55, 60, 62, 63, 88, 93, 96, 99, 114, 121, 124, 132, 135, 135, 142, 144, 145, 157, 160, 166, 175, 182, 184, 191, 191, 193, 195, 207, 209, 224, 227, 232, 233, 275, 277, 289, 299, 316, 333, 340, 344, 357, 358, 388, 389, 399, 399, 402, 411, 416, 417, 422, 422, 431, 432, 438, 442, 451, 454, 463, 467, 475, 478, 497, 501, 520, 525], "ζ = 1/4*": [15, 18, 32, 40, 51, 55, 60, 63, 66, 87, 93, 97, 99, 114, 121, 122, 131, 135, 135, 140, 146, 146, 159, 160, 164, 172, 183, 184, 190, 191, 193, 194, 207, 208, 224, 226, 233, 233, 276, 277, 292, 298, 320, 332, 340, 344, 354, 356, 388, 389, 399, 400, 402, 410, 416, 416, 422, 422, 432, 432, 439, 441, 452, 454, 463, 466, 476, 478, 498, 501, 521, 524], "ζ = 1/2": [29, 29, 33, 33, 55, 55, 62, 62, 77, 77, 95, 95, 105, 105, 122, 122, 132, 132, 137, 137, 147, 147, 160, 160, 166, 166, 184, 184, 190, 190, 193, 193, 207, 207, 224, 224, 233, 233, 276, 276, 295, 295, 328, 328, 342, 342, 354, 354, 389, 389, 400, 400, 406, 406, 416, 416, 422, 422, 432, 432, 440, 440, 453, 453, 464, 464, 477, 477, 499, 499, 523, 523]}}, "density_of_states": {"bin_width_cm-1": 40, "percent_of_modes": [2, 10, 8, 12, 13, 7, 4, 5, 7, 6, 11, 10, 7, 0]}, "mean_frequency_cm-1": 264, "mean_frequency_by_element_cm-1": {"Al": 329, "Sn": 84, "S": 253}, "debye_temperature_of_the_mean_frequency_K": 507, "widest_gap_cm-1": 22, "branch_groups": [{"branches": 34, "range_cm-1": [0, 215], "kinetic_energy_percent": {"S": 59, "Al": 25, "Sn": 16}}, {"branches": 6, "range_cm-1": [221, 277], "kinetic_energy_percent": {"S": 81, "Al": 13}}, {"branches": 2, "range_cm-1": [285, 299], "kinetic_energy_percent": {"S": 89, "Al": 10}}, {"branches": 6, "range_cm-1": [306, 358], "kinetic_energy_percent": {"S": 90}}, {"branches": 24, "range_cm-1": [380, 527], "kinetic_energy_percent": {"Al": 58, "S": 41}}], "zero_point_energy_meV_per_atom": 49.2, "vibrational_free_energy_meV_per_atom": {"50 K": 49, "100 K": 46, "200 K": 32, "298 K": 9, "600 K": -100, "1000 K": -302}, "vibrational_entropy_J_per_K_mol_atoms": {"50 K": 2.8, "100 K": 8.2, "200 K": 18.2, "298 K": 26.1, "600 K": 42.1, "1000 K": 54.5}, "isochoric_heat_capacity_J_per_K_mol_atoms": {"50 K": 5.0, "100 K": 10.8, "200 K": 18.1, "298 K": 21.2, "600 K": 23.9, "1000 K": 24.6}, "isochoric_specific_heat_at_298_K_J_per_g_K": 0.565, "mean_on_site_force_constant_N_per_m": {"Al": 208, "Sn": 76, "S": 154}, "rms_displacement_along_one_axis_at_298_K_Å": {"Al": 0.104, "Sn": 0.14, "S": 0.115}, "rms_displacement_along_one_axis_at_0_K_Å": {"Al": 0.053, "Sn": 0.048, "S": 0.055}, "rms_displacement_by_axis_at_298_K_Å": {"Al": {"a": 0.101, "b": 0.105, "c": 0.105}, "Sn": {"a": 0.129, "b": 0.118, "c": 0.167}, "S": {"a": 0.124, "b": 0.11, "c": 0.112}}}, "structure": {"cell": {"a": 7.304, "b": 6.405, "c": 12.457, "beta": 106.12}, "sites": [["Al", "2a", 0, 0.0602, 0], ["Al", "2a", 0.249, 0.424, 0.5068], ["Al", "2a", 0.3688, 0.2471, 0.2401], ["Al", "2a", 0.5043, 0.0725, 0.0016], ["Sn", "2a", 0.8462, 0.3676, 0.1958], ["S", "2a", 0.0922, 0.0666, 0.1895], ["S", "2a", 0.2184, 0.2433, 0.9328], ["S", "2a", 0.3605, 0.423, 0.6901], ["S", "2a", 0.47, 0.2592, 0.4339], ["S", "2a", 0.5983, 0.0612, 0.1912], ["S", "2a", 0.7328, 0.2526, 0.9565], ["S", "2a", 0.9667, 0.2685, 0.4374]], "relaxed_in": "r²SCAN", "starting_structure": "a guess, made by putting other elements into another crystal's structure, and relaxing or resizing it with learned potentials"}, "ground_state": {"method": "r²SCAN", "program": "dft", "energy_above_hull_meV_per_atom": 0, "magnetic_order": "none"}, "notes_on_the_results": {"notes": ["The zone's boundary is listed only where a wave doubles the cell. The softest mode there has 46% of its kinetic energy on S, 32% on Sn and 22% on Al, and moves the atoms mostly along a."]}, "run_times": {"this_property": ["r²SCAN single point, 325 runs: from 13 s (24 atoms, 64 k-points) to 68 s (48 atoms, 32 k-points) on 16 vCPUs, summing to 2.5 h.", "r²SCAN DFPT permittivity and Born charges with their ground state (24 atoms, 24 k-points, further k-points of its own for the field's response): 32 s on 16 vCPUs (AMD EPYC).", "phonopy, phonon spectrum and thermal properties from given force constants (24 atoms): 10 s on 4 vCPUs (Intel Xeon).", "phonopy, phonon density of states from given force constants (24 atoms): 2 s on 4 vCPUs (Intel Xeon).", "phonopy, phonon dispersion from given force constants (24 atoms): 2 s on 4 vCPUs (Intel Xeon).", "Together these used 40 vCPU-hours."]}}